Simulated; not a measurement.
{"material": "I4₁/amd SrCu₂O₂(100) on P-3m1 GeSb₄Te₇(0001)", "family": "junctions of semiconductors and insulators", "design": {"substrate": "GeSb4Te7", "film": "SrCu2O2", "fit": 1}, "method": "Our DFT code. r²SCAN+rVV10 with PAW at 480 eV and a dipole correction, on two stoichiometric slabs that meet at one interface, in vacuum. A metal's slab is about 12 Å thick, and another's about 18 to 22 Å, or less in the densest crystals. The learned potential PET-MAD, with D3, thins the strained film, relaxes each slab's far face, and searches the placings of a few stored endings. It moves a magnetic metal, and some other magnets, only as a whole, and those thin as a usual metal does. For up to three pairs of endings, DFT then relaxes up to 6 Å on each side of the interface, with the rest of the film rigid, and the same atoms of each slab alone. The values are those of the pair with the highest work of separation less the cost of its two cuts, which is the potential's less what the bare slabs gain in DFT. Band edges are the unstrained bulk crystals' in HSE06, plus spin–orbit shifts from r²SCAN in VASP where an element is as heavy as Cu (in a magnet, only with Se, Br, Te or I). They are lined up by the atoms' potentials in each slab's middle, and followed to the interface along any field there. Where a metal's carriers enter r²SCAN's own bands, they are read just behind the relaxed atoms. The crystals were relaxed once beforehand in VASP's r²SCAN+rVV10, and PET-MAD ranked their faces.", "check_against_measurements": {"summary": "The valence offsets were compared with published measurements on 103 pairs, whatever face was measured, and the conduction offsets on 40, many of them derived from measured gaps. They were 0.91 and 0.93 eV off (root mean square). Half of the valence offsets were within 0.38 eV, but 19 missed by over 1 eV, and the worst by 3.9 eV. Sorted afterwards, those with a face that is said to be made neutral by a partly filled plane, or with a warning of a field, did no better than predicting no change, and those with a gap of over 6 eV were about 1.2 eV off. The work and the dipole are unchecked. About a fifth of the library was added after this comparison: most of its magnets, ordered alloys and semimetals, every crystal of over 24 atoms, and those with Pr, Nd or a noble gas.", "properties": {"valence offset": {"bar": "missed, with a mean error in a change of 0.92 eV, against a bar of 0.35 and 1.76 for predicting no change", "least_change_taken_as_resolved": "0.95 eV"}, "conduction offset": {"bar": "missed, with a mean error in a change of 0.70 eV, against a bar of 0.35 and 1.42 for predicting no change", "least_change_taken_as_resolved": "0.95 eV"}}}, "known_limit": "Our DFT code often warns that a k-mesh, which is shifted off Γ, lacks the crystal's symmetry. For 107 bulk crystals with that warning, the HSE06 gaps were within 0.1 eV of VASP's. Its effect on the slabs is untested.", "no_result": "The band edges of bulk GeSb₄Te₇ couldn't be calculated, so no DFT was run on the interface. The electrons did not reach self-consistency.", "run_times": ["structure search with the learned potential PET-MAD and D3 (224 atoms): 505 s on 16 vCPUs (AMD EPYC).", "r²SCAN+rVV10 potentials and edges of a bulk crystal in our DFT code, 2 runs (10 to 12 atoms): 8 to 17 s each on 16 vCPUs (AMD EPYC, Intel Xeon).", "HSE06 band edges of a bulk crystal in our DFT code, 2 runs (10 to 12 atoms): 11 to 36 s each on 16 vCPUs (AMD EPYC)."]}